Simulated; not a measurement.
{"property": "cleavage with guests", "host": "Cu", "host_structure": "fcc", "plane": "(1 1 1)", "guest": "Ag on Cu sites", "coverage": "4.52 per nm², which is 1 in 4 of the plane's own cells", "series": ["The cleavage of fcc Cu on (1 1 1), with guests on Cu sites, 1 in 4 cells", "The cleavage of fcc Cu on (1 1 1), with Ag on Cu sites"], "definition": "The guests lie in an ordered sheet at the cut. The work of separation is the energy to part the crystal at a cut, per unit area, and so is the sum of the two new faces' energies. The rigid one moves the two sides apart with no atom relaxed, and the traction is its slope with the opening. The relaxed work's change for each guest is the guest's energy on the new face less that in the crystal, which is the segregation energy in Rice and Wang's theory of embrittlement. A negative one weakens the crystal. The number of guests is fixed, as in a fast fracture, and every cell is neutral. The relaxed work takes them from their lowest form in the crystal to their lowest on a face, and the rigid one parts the crystal as it has relaxed around them. The rigid values are those of one cut. The cut one layer further along, or one that leaves the guests on the other half, can be weaker. Other defects of the same atoms in the crystal, such as an interstitial guest beside a vacancy, weren't searched, and may be lower. The z axis is the plane's normal, so a slab's upper face is (1 1 1).", "method": "r²SCAN in VASP 6.6.1 (a patched build), on 28 sites that are 14.4 Å thick, in a cell of 5.05 × 5.05 Å at 60°, with about 12.5 Å of vacuum once they're apart. The learned potential PET-MAD ranked the plane's cuts, of which r²SCAN's lowest was taken, and searched the clean faces for a reconstruction in this cell. It then relaxed the guest from the faces' outermost Cu sites, and from each sort of Cu site in the crystal, in 22 relaxations. r²SCAN relaxed the lowest forms, and every value and structure here is DFT's. In the crystal the plane's lattice and the cell's lean were held, and its height relaxed on the coarser mesh, so the traction at no opening isn't quite zero. The guest was given no moment of its own in its relaxations. Proposed forms in which a layer peels off, or a whole dense plane of a clean face slides onto other sites, were left out, since in a metastable crystal they begin another phase. The slab's middle, with 4 of its atoms, was held as in the crystal. The rest was relaxed on 36 k-points, and the energy is on 108 k-points, with Methfessel–Paxton smearing of 0.3 eV and, where its faces differ, a dipole correction. A relaxation had that only if the slab has a gap and its two vacuum levels differ by over 1 eV. The closed cell has the same points in the plane, and its cut was opened by lengthening its third vector, with fewer points along that as it opens, which can move the curve's tail by up to 3% of the work. All values are from plane waves to 600 eV and the PAW datasets Cu_GW and Ag_sv_GW. Stresses were corrected for the basis's Pulay stress. The clean cells were run without spin. PBEsol, RPBE and r²SCAN+rVV10 repeated the key energies, and the traction at r²SCAN's peak, as single points on its structures, strained to their own lattices, but for r²SCAN+rVV10, which is on r²SCAN's. The other functionals had the starting moments of r²SCAN's magnetic states, and tried no others. Bader's charges are from critic2. Neighbours are listed out to 3.08 Å, or to 1.22 times the nearest one's distance if that is more, and gaps are those on the k-mesh. There is no spin–orbit coupling, zero-point motion or temperature.", "known_errors": "On the cases calculated so far, the main method missed its check against published measurements, most of them taken from abstracts or at second hand: against solutes' measured enthalpies of segregation to elements' surfaces, the sign was right in 63 of 69. The size was off by 85% (0.33 eV) at the median of 30, and typically 1.7 times the measured one, and the order was right in 87% of the pairs whose measurements differ by over 30%. In a few tests, a finer k-mesh, a thicker slab or single points in a second code, our DFT code, moved a guest's change in the relaxed work by about 0.01 eV, or under 1% of its cell's work. A harder search of 9 random cases moved none by over 0.01 eV. Those forms are included, but a face, or a guest on a site, may have a lower one too. The changes in the rigid work and the traction depend far more on the guest's form, and on how it lies to the cut: with N in AlN, two equally low forms give the first as 0.0 and −1.0 eV. ", "change_in_the_relaxed_work_eV_per_guest": {"r2SCAN": -0.57, "PBEsol": -0.51, "RPBE": -0.47, "r2SCAN+rVV10": -0.55}, "agreement_on_that_change": "The methods agree on the sign. They span 0.1 eV, or 19% of their mean size.", "change_in_the_relaxed_work_percent": {"r2SCAN": -13.1, "PBEsol": -11.3, "RPBE": -14.6, "r2SCAN+rVV10": -10.8}, "change_in_the_rigid_work_eV_per_guest": {"r2SCAN": -0.43, "PBEsol": -0.4, "RPBE": -0.36, "r2SCAN+rVV10": -0.42}, "change_in_the_peak_traction_percent": {"r2SCAN": -11.1, "PBEsol": -8.8, "RPBE": -10.3, "r2SCAN+rVV10": -10.0}, "agreement_on_the_traction's_change": "The methods agree on the sign. They span 2.3 percentage points, or 23% of their mean size.", "relaxed_work_of_separation_J_per_m2": {"with_guests": {"r2SCAN": 2.73, "PBEsol": 2.91, "RPBE": 1.899, "r2SCAN+rVV10": 3.32}, "clean": {"r2SCAN": 3.14, "PBEsol": 3.29, "RPBE": 2.22, "r2SCAN+rVV10": 3.72}}, "peak_traction_GPa": {"with_guests": {"r2SCAN": 19.8, "PBEsol": 21.6, "RPBE": 15.5, "r2SCAN+rVV10": 21.6}, "clean": {"r2SCAN": 22.2, "PBEsol": 23.7, "RPBE": 17.3, "r2SCAN+rVV10": 24.0}}, "cut": {"bonds_broken_in_the_cell": "12 Cu–Cu of 2.53 Å", "outermost_atoms": "4 Cu on both faces", "gap_between_its_atomic_planes_ang": 2.06}, "perfect_crystal_r2SCAN": {"space_group": "Fm-3m (225)", "conventional_cell_to_which_the_indices_refer": {"a_ang": 3.573}, "atoms": [{"element": "Cu", "neighbours_ang": "12 Cu at 2.527", "bader_charge_e": 0.0}]}, "guest_in_the_crystal_r2SCAN": {"distance_from_the_cut's_middle_ang": 1.08, "neighbours_ang": "6 Cu at 2.527, 6 Cu at 2.619", "bader_charge_e": -0.17, "expansion_along_the_normal_ang": 0.16, "starts_on_the_coarser_mesh": [{"start": "one of the search's", "ended": "as the one given"}], "structure": {"cell_ang": [[5.053, 0.0, 0.0], [2.527, 4.376, 0.0], [-2.527, -1.459, 14.599]], "atoms_ang": ["Cu 1.263 0.729 1.053", "Cu 2.523 1.456 3.157", "Cu 3.790 2.188 5.218", "Cu 5.051 2.916 7.286", "Cu 6.317 3.647 9.332", "Cu 7.563 4.366 11.394", "Cu 2.509 2.928 1.119", "Cu 3.790 3.652 3.157", "Cu 5.051 4.378 5.228", "Cu 6.317 5.108 7.286", "Cu 7.576 5.838 9.356", "Cu 8.844 6.585 11.394", "Cu 10.107 7.294 13.556", "Cu 3.790 0.709 1.119", "Cu 5.057 1.456 3.157", "Cu 6.317 2.186 5.228", "Cu 7.582 2.916 7.286", "Cu 8.844 3.642 9.356", "Cu 10.124 4.366 11.394", "Cu 11.370 5.106 13.556", "Cu 5.071 2.928 1.119", "Cu 6.317 3.647 3.181", "Cu 7.582 4.378 5.228", "Cu 8.844 5.106 7.296", "Cu 10.111 5.838 9.356", "Cu 11.370 6.565 11.460", "Cu 12.634 7.294 13.556", "Ag 8.844 5.106 13.556"]}}, "guest_on_a_face_r2SCAN": {"face": "upper", "height_over_the_host's_outermost_atom_ang": 0.38, "neighbours_ang": "6 Cu at 2.555, 3 Cu at 2.814", "bader_charge_e": -0.12, "work_function_eV": {"upper_face": 4.78, "lower_face": 4.84}, "starts_on_the_coarser_mesh": [{"start": "one of the search's", "ended": "as the one given"}], "structure": {"cell_ang": [[5.053, 0.0, 0.0], [2.527, 4.376, 0.0], [0.0, 0.0, 24.9]], "atoms_ang": ["Cu 1.264 0.729 6.289", "Cu 2.528 1.458 8.332", "Cu 3.791 2.188 10.382", "Cu 5.055 2.917 12.439", "Cu 6.318 3.647 14.498", "Cu 7.586 4.379 16.547", "Cu 2.528 2.917 6.289", "Cu 3.791 3.647 8.332", "Cu 5.054 4.376 10.381", "Cu 6.318 5.105 12.439", "Cu 7.583 5.834 14.494", "Cu 8.845 6.559 16.547", "Cu 10.109 7.293 18.577", "Cu 3.791 0.729 6.289", "Cu 5.055 1.458 8.332", "Cu 6.318 2.188 10.381", "Cu 7.581 2.917 12.439", "Cu 8.845 3.648 14.494", "Cu 10.103 4.379 16.547", "Cu 11.371 5.106 18.577", "Cu 5.055 2.917 6.289", "Cu 6.318 3.647 8.332", "Cu 7.581 4.376 10.381", "Cu 8.845 5.105 12.439", "Cu 10.107 5.834 14.494", "Cu 11.371 6.564 16.536", "Cu 12.634 7.293 18.577", "Ag 8.845 5.105 18.957"]}}, "clean_slab_r2SCAN": {"work_function_eV": 4.85, "largest_move_from_the_crystal's_sites_ang": 0.03}, "rigid_opening_with_guests_r2SCAN": {"columns": ["opening_ang", "energy_J_per_m2", "traction_GPa"], "rows": ["0 | 0.0 | 0.13", "0.25 | 0.249 | 16.8", "0.45 | 0.626 | 19.8", "0.65 | 1.018 | 18.9", "0.9 | 1.455 | 15.9", "1.4 | 2.084 | 9.41", "2.2 | 2.585 | 3.57", "apart | 2.836 | –"]}, "rigid_opening_clean_r2SCAN": {"columns": ["opening_ang", "energy_J_per_m2", "traction_GPa"], "rows": ["0 | 0.0 | -0.19", "0.25 | 0.274 | 18.7", "0.45 | 0.694 | 22.2", "0.65 | 1.133 | 21.2", "0.9 | 1.622 | 17.8", "1.4 | 2.318 | 10.5", "2.2 | 2.866 | 4.09", "apart | 3.148 | –"]}, "run_times": ["r²SCAN relaxation of the crystal, in VASP (1 atoms): 227 s on 16 vCPUs (AMD EPYC).", "a search of cuts and their faces on the learned potential PET-MAD (7 atoms): 66 s on 16 vCPUs (Intel Xeon).", "r²SCAN relaxation of a slab, in VASP (7 atoms): 104 s on 16 vCPUs (AMD EPYC).", "r²SCAN relaxation of a slab, from a shake, in VASP (7 atoms): 236 s on 16 vCPUs (AMD EPYC).", "a search of faces in a wider cell on the learned potential PET-MAD (28 atoms): 185 s on 16 vCPUs (AMD EPYC).", "r²SCAN relaxation of a slab, in VASP, 2 runs (28 atoms): 208 to 443 s each on 32 vCPUs (AMD EPYC).", "r²SCAN relaxation of a slab, from a shake, in VASP (28 atoms): 1,334 s on 32 vCPUs (AMD EPYC).", "a search of a guest's sites on the learned potential PET-MAD (28 atoms): 116 s on 16 vCPUs (AMD EPYC).", "r²SCAN single point of the closed cell, in VASP, 3 runs (28 atoms): 262 to 1,011 s each on 32 vCPUs (AMD EPYC, Intel Xeon).", "r²SCAN single point of a slab, in VASP, 4 runs (28 atoms): 342 to 851 s each on 32 vCPUs (AMD EPYC).", "r²SCAN single point of a partly opened cut, in VASP, 12 runs (28 atoms): 320 to 672 s each on 32 vCPUs (AMD EPYC, Intel Xeon).", "PBEsol relaxation of the crystal, in VASP (1 atoms): 38 s on 16 vCPUs (AMD EPYC).", "PBEsol single point of the closed cell, in VASP, 2 runs (28 atoms): 480 to 625 s each on 32 vCPUs (AMD EPYC).", "PBEsol single point of a slab, in VASP, 4 runs (28 atoms): 281 to 485 s each on 32 vCPUs (AMD EPYC).", "PBEsol single point of a partly opened cut, in VASP, 2 runs (28 atoms): 206 to 384 s each on 32 vCPUs (AMD EPYC).", "RPBE relaxation of the crystal, in VASP (1 atoms): 43 s on 16 vCPUs (AMD EPYC).", "RPBE single point of the closed cell, in VASP, 2 runs (28 atoms): 441 to 589 s each on 32 vCPUs (AMD EPYC).", "RPBE single point of a slab, in VASP, 4 runs (28 atoms): 234 to 365 s each on 32 vCPUs (AMD EPYC, Intel Xeon).", "RPBE single point of a partly opened cut, in VASP, 2 runs (28 atoms): 268 to 343 s each on 32 vCPUs (AMD EPYC, Intel Xeon).", "r²SCAN+rVV10 single point of the closed cell, in VASP, 2 runs (28 atoms): 974 to 982 s each on 32 vCPUs (AMD EPYC).", "r²SCAN+rVV10 single point of a slab, in VASP, 4 runs (28 atoms): 476 to 740 s each on 32 vCPUs (AMD EPYC, Intel Xeon).", "r²SCAN+rVV10 single point of a partly opened cut, in VASP, 2 runs (28 atoms): 475 to 683 s each on 32 vCPUs (AMD EPYC).", "r²SCAN relaxation of the crystal with its guest, in VASP (28 atoms): 516 s on 32 vCPUs (Intel Xeon)."]}